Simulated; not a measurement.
{"material": "P4/nbm BaAl₂Te₄(100) on R-3m AgInO₂(01-12)", "family": "junctions of semiconductors and insulators", "design": {"substrate": "AgInO2", "film": "BaAl2Te4", "fit": 1}, "method": "One abrupt interface between two stoichiometric slabs in vacuum, at 0 K, with the film strained to the substrate. Indices are on the axes of each space group's standard setting. Each crystal was relaxed beforehand in r²SCAN+rVV10 in VASP. The learned potential PET-MAD ranked its faces and endings, and with D3 chose the arrangement, and but for magnetic metals and some other magnets set the film's thinning and inner displacements and each slab's far face, which DFT holds as they are. r²SCAN+rVV10 in our DFT code (PAW, 480 eV, dipole correction) relaxed up to 6 Å on each side of the interface, and the same atoms of each slab alone, for up to three pairs of endings. The values are those of the pair with the highest work of separation less the cost of its two cuts, which is the potential's less what the bare slabs gain in DFT. Band edges are those of the unstrained bulk crystals in HSE06, plus any spin–orbit shift from r²SCAN in VASP, lined up by the atoms' potentials in each slab's middle, and followed to the interface along any field there.", "check_against_measurements": {"summary": "The valence offsets were compared with published measurements on 103 pairs, whatever face was measured, and the conduction offsets on 40, many of them derived from measured gaps. They were 0.91 and 0.93 eV off (root mean square). Half of the valence offsets were within 0.38 eV, but 19 missed by over 1 eV, and the worst by 3.9 eV. Sorted afterwards, those with a face that is said to be made neutral by a partly filled plane, or with a warning of a field, did no better than predicting no change, and those with a gap of over 6 eV were about 1.2 eV off. The work and the dipole are unchecked. About a fifth of the library was added after this comparison: most of its magnets, ordered alloys and semimetals, every crystal of over 24 atoms, and those with Pr, Nd or a noble gas.", "properties": {"valence offset": {"bar": "missed, with a mean error in a change of 0.92 eV, against a bar of 0.35 and 1.76 for predicting no change", "least_change_taken_as_resolved": "0.95 eV"}, "conduction offset": {"bar": "missed, with a mean error in a change of 0.70 eV, against a bar of 0.35 and 1.42 for predicting no change", "least_change_taken_as_resolved": "0.95 eV"}}}, "known_limit": "Our DFT code often warns that a k-mesh, which is shifted off Γ, lacks the crystal's symmetry. For 107 bulk crystals with that warning, the HSE06 gaps were within 0.1 eV of VASP's. Its effect on the slabs is untested.", "warnings": ["Nothing tests how far the two crystals would react in time, or whether this interface could be grown. Other faces, endings or oxygen contents can give very different values."], "substrate": {"formula": "AgInO2", "space_group": "R-3m", "lattice_lengths_A": [3.275, 3.275, 18.912], "face": "(01-12)", "cells_in_the_ending": 1, "outer_planes_before_relaxing": "O, AgIn at 0.6 Å, O at 1.2 Å, O at 2.7 Å", "on_the_relaxed_bare_face": "each element's outermost atom lies at a depth of 0.0 Å for O, 0.6 Å for In and 0.7 Å for Ag", "hse06_gap_eV": 1.62, "r2scan_rvv10_gap_without_spin_orbit_coupling_eV": 0.7, "spin_orbit_coupling_included": true, "bare_ionisation_energy_eV": 6.28, "bare_electron_affinity_eV": 4.67}, "film": {"formula": "BaAl2Te4", "space_group": "P4/nbm", "lattice_lengths_A": [8.543, 8.543, 6.718], "face": "(100)", "cells_in_the_ending": 1, "outer_planes_before_relaxing": "Te₂, BaAl₂ at 1.4 Å, Te₂ at 2.9 Å", "on_the_relaxed_bare_face": "each element's outermost atom lies at a depth of 0.0 Å for Te, 1.4 Å for Al and 1.7 Å for Ba", "note": "The lattice lengths are the unstrained crystal's, and the bare levels the strained film's.", "hse06_gap_eV": 2.01, "r2scan_rvv10_gap_without_spin_orbit_coupling_eV": 1.94, "spin_orbit_coupling_included": true, "bare_ionisation_energy_eV": 5.7, "bare_electron_affinity_eV": 3.69}, "fit": "2 cells of BaAl₂Te₄(100) on 5 of AgInO₂(01-12), with [001] along [01-1-1], in 107.8 Å² and 250 atoms; the film is strained by −2.0% and −4.2% in the plane and +3.1% along its normal", "values": {"valence_offset_eV": 1.12, "conduction_offset_eV": 1.51, "work_of_separation_J_per_m2": 0.44, "shortest_distance_across_A": 2.77, "interface_dipole_eV": 0.54, "alignment": "staggered (type II), with the lower conduction edge in AgInO₂ and the higher valence edge in BaAl₂Te₄"}, "standard_errors": {}, "definitions": {"valence_offset_eV": "The film's valence edge less the substrate's.", "conduction_offset_eV": "The film's conduction edge less the substrate's.", "work_of_separation_J_per_m2": "The energy to part the interface into two relaxed slabs, with the film still strained.", "shortest_distance_across_A": "The shortest distance between an atom of the substrate and one of the film.", "interface_dipole_eV": "How far joining raises the film's levels against the substrate's, from where a common vacuum level puts them."}, "search": ["the learned potential PET-MAD, with D3's dispersion, relaxed 32 placings, and has a work of separation of 0.41 J/m² for this one", "AgInO₂ ends, before relaxing and in one cell of its face, in O, AgIn at 0.6 Å, O at 1.2 Å, O at 2.7 Å", "BaAl₂Te₄ ends, before relaxing and in one cell of its face, in Te₂, BaAl₂ at 1.4 Å, Te₂ at 2.9 Å"], "other_endings": [], "bonding": "shortest distance across 2.77 Å (Ba–O, the film's atom first); contacts within 1.17 times their covalent radii and 0.7 Å of both atoms' shortest: Ba–O 2.8 per nm² at 2.77–2.90 Å, Te–In 1.9 per nm² at 2.90–3.10 Å, Te–Ag 1.9 per nm² at 2.99–3.05 Å", "structure": {"cell_A": [[0.0, 6.582, 0.0], [-16.377, 0.0, 0.0], [0.0, 0.0, 60.48]], "symbols": "O Ag In O O Ag In O O Ag In O O Ag In O O Ag In O O Ag In O O Ag In O O Ag In O O Ag In O O Ag In O O Ag In O O Ag In O O Ag In O O Ag In O O Ag In O O Ag In O O Ag In O O Ag In O O Ag In O O Ag In O O Ag In O O Ag In O O Ag In O O Ag In O O Ag In O O Ag In O O Ag In O O Ag In O O Ag In O O Ag In O O Ag In O O Ag In O O Ag In O O Ag In O O Ag In O O Ag In O O Ag In O O Ag In O O Ag In O O Ag In O O Ag In O O Ag In O O Ag In O O Ag In O O Ag In O Te Te Ba Al Al Te Te Te Te Ba Al Al Te Te Te Te Ba Al Al Te Te Te Te Ba Al Al Te Te Te Te Ba Al Al Te Te Te Te Ba Al Al Te Te Te Te Ba Al Al Te Te Te Te Ba Al Al Te Te Te Te Ba Al Al Te Te Te Te Ba Al Al Te Te", "substrate_atoms": 180, "positions_from_the_learned_potential_A": [[-13.1, 2.05, 7.54], [-13.1, 0.08, 8.23], [-11.46, 3.17, 8.18], [-13.1, 4.59, 8.64], [-11.46, 2.88, 10.31], [-11.46, 0.89, 10.9], [-13.1, 4.2, 10.81], [-11.46, 5.47, 11.43], [-13.1, 3.68, 12.94], [-13.1, 1.69, 13.54], [-11.46, 4.98, 13.54], [-13.1, 6.29, 14.13], [-11.46, 4.49, 15.66], [-11.46, 2.51, 16.25], [-13.1, 5.8, 16.25], [-11.46, 0.52, 16.85], [-13.1, 5.31, 18.37], [-13.1, 3.32, 18.97], [-11.46, 0.03, 18.97], [-13.1, 1.33, 19.57], [-11.46, 6.12, 21.09], [-11.46, 4.14, 21.69], [-13.1, 0.85, 21.69], [-11.46, 2.15, 22.28], [-13.1, 0.36, 23.81], [-13.1, 4.95, 24.4], [-11.46, 1.66, 24.4], [-13.1, 2.96, 25.0], [-11.49, 1.16, 26.52], [-11.45, 5.75, 27.08], [-13.1, 2.51, 27.12], [-11.41, 3.77, 27.7], [-13.1, 2.07, 29.25], [-13.06, 0.04, 29.62], [-11.45, 3.38, 29.84], [-13.08, 4.66, 30.16], [-9.83, 2.05, 7.54], [-9.83, 0.08, 8.23], [-8.19, 3.17, 8.18], [-9.83, 4.59, 8.64], [-8.19, 2.88, 10.31], [-8.19, 0.89, 10.9], [-9.83, 4.2, 10.81], [-8.19, 5.47, 11.43], [-9.83, 3.68, 12.94], [-9.83, 1.69, 13.54], [-8.19, 4.98, 13.54], [-9.83, 6.29, 14.13], [-8.19, 4.49, 15.66], [-8.19, 2.51, 16.25], [-9.83, 5.8, 16.25], [-8.19, 0.52, 16.85], [-9.83, 5.31, 18.37], [-9.83, 3.32, 18.97], [-8.19, 0.03, 18.97], [-9.83, 1.33, 19.57], [-8.19, 6.12, 21.09], [-8.19, 4.14, 21.69], [-9.83, 0.85, 21.69], [-8.19, 2.15, 22.28], [-9.83, 0.36, 23.81], [-9.83, 4.95, 24.4], [-8.19, 1.66, 24.4], [-9.83, 2.96, 25.0], [-8.18, 1.15, 26.52], [-8.21, 5.73, 27.05], [-9.85, 2.42, 27.1], [-8.2, 3.74, 27.63], [-9.85, 1.93, 29.24], [-9.84, 6.36, 29.61], [-8.2, 3.26, 29.69], [-9.72, 4.34, 30.67], [-6.55, 2.05, 7.54], [-6.55, 0.08, 8.23], [-4.91, 3.17, 8.18], [-6.55, 4.59, 8.64], [-4.91, 2.88, 10.31], [-4.91, 0.89, 10.9], [-6.55, 4.2, 10.81], [-4.91, 5.47, 11.43], [-6.55, 3.68, 12.94], [-6.55, 1.69, 13.54], [-4.91, 4.98, 13.54], [-6.55, 6.29, 14.13], [-4.91, 4.49, 15.66], [-4.91, 2.51, 16.25], [-6.55, 5.8, 16.25], [-4.91, 0.52, 16.85], [-6.55, 5.31, 18.37], [-6.55, 3.32, 18.97], [-4.91, 0.03, 18.97], [-6.55, 1.33, 19.57], [-4.91, 6.12, 21.09], [-4.91, 4.14, 21.69], [-6.55, 0.85, 21.69], [-4.91, 2.15, 22.28], [-6.55, 0.36, 23.81], [-6.55, 4.95, 24.4], [-4.91, 1.66, 24.4], [-6.55, 2.96, 25.0], [-4.9, 1.16, 26.52], [-4.9, 5.74, 27.1], [-6.53, 2.44, 27.09], [-4.95, 3.75, 27.73], [-6.56, 1.96, 29.25], [-6.62, 6.46, 29.64], [-4.92, 3.32, 29.87], [-6.7, 4.54, 30.5], [-3.28, 2.05, 7.54], [-3.27, 0.08, 8.23], [-1.64, 3.17, 8.18], [-3.28, 4.59, 8.64], [-1.64, 2.88, 10.31], [-1.64, 0.89, 10.9], [-3.28, 4.2, 10.81], [-1.64, 5.47, 11.43], [-3.28, 3.68, 12.94], [-3.28, 1.69, 13.54], [-1.64, 4.98, 13.54], [-3.28, 6.29, 14.13], [-1.64, 4.49, 15.66], [-1.64, 2.51, 16.25], [-3.28, 5.8, 16.25], [-1.64, 0.52, 16.85], [-3.28, 5.31, 18.37], [-3.28, 3.32, 18.97], [-1.64, 0.03, 18.97], [-3.28, 1.33, 19.57], [-1.64, 6.12, 21.09], [-1.64, 4.14, 21.69], [-3.28, 0.85, 21.69], [-1.64, 2.15, 22.28], [-3.28, 0.36, 23.81], [-3.28, 4.95, 24.4], [-1.64, 1.66, 24.4], [-3.28, 2.96, 25.0], [-1.64, 1.17, 26.52], [-1.62, 5.75, 27.08], [-3.28, 2.48, 27.13], [-1.6, 3.76, 27.68], [-3.26, 1.97, 29.24], [-3.26, 6.48, 29.58], [-1.62, 3.36, 29.78], [-3.26, 4.5, 30.3], [-0.0, 2.05, 7.54], [-16.38, 0.08, 8.23], [-14.74, 3.17, 8.18], [-0.0, 4.59, 8.64], [-14.74, 2.88, 10.31], [-14.74, 0.89, 10.9], [-16.38, 4.2, 10.81], [-14.74, 5.47, 11.43], [-16.38, 3.68, 12.94], [-16.38, 1.69, 13.54], [-14.74, 4.98, 13.54], [0.0, 6.29, 14.13], [-14.74, 4.49, 15.66], [-14.74, 2.51, 16.25], [-16.38, 5.8, 16.25], [-14.74, 0.52, 16.85], [-16.38, 5.31, 18.37], [0.0, 3.32, 18.97], [-14.74, 0.03, 18.97], [-16.38, 1.33, 19.57], [-14.74, 6.12, 21.09], [-14.74, 4.14, 21.69], [-16.38, 0.85, 21.69], [-14.74, 2.15, 22.28], [0.0, 0.36, 23.81], [0.0, 4.95, 24.4], [-14.74, 1.66, 24.4], [-16.38, 2.96, 25.0], [-14.73, 1.18, 26.53], [-14.75, 5.77, 27.1], [-16.37, 2.43, 27.12], [-14.79, 3.77, 27.68], [-16.37, 1.99, 29.32], [-0.03, 6.46, 29.8], [-14.74, 3.42, 29.8], [-0.01, 4.46, 30.73], [-10.59, 3.09, 52.93], [-13.49, 6.38, 52.94], [-16.14, 4.74, 51.25], [-12.04, 4.74, 51.5], [-12.05, 1.45, 51.5], [-10.67, 6.4, 49.97], [-13.42, 3.08, 49.97], [-9.36, 3.07, 48.49], [-14.72, 6.41, 48.48], [-12.05, 4.74, 47.01], [-16.14, 4.74, 47.02], [-16.14, 1.45, 47.01], [-9.34, 6.4, 45.52], [-14.75, 3.08, 45.52], [-10.65, 3.08, 44.1], [-13.44, 6.4, 44.1], [-16.14, 4.74, 42.61], [-12.04, 4.74, 42.6], [-12.05, 1.45, 42.61], [-10.64, 6.41, 41.12], [-13.44, 3.08, 41.12], [-9.35, 3.08, 39.7], [-14.74, 6.41, 39.7], [-12.05, 4.74, 38.21], [-16.14, 4.74, 38.21], [-16.14, 1.45, 38.21], [-9.34, 6.41, 36.73], [-14.76, 3.09, 36.72], [-10.44, 3.26, 35.23], [-13.52, 6.36, 35.43], [-16.17, 4.78, 33.57], [-12.05, 4.83, 33.87], [-12.04, 1.5, 34.19], [-10.9, 0.06, 32.39], [-13.46, 2.99, 32.63], [-2.4, 3.09, 52.93], [-5.3, 6.38, 52.94], [-7.95, 4.74, 51.25], [-3.86, 4.74, 51.5], [-3.86, 1.45, 51.5], [-2.48, 6.4, 49.97], [-5.23, 3.08, 49.97], [-1.17, 3.07, 48.49], [-6.54, 6.41, 48.48], [-3.86, 4.74, 47.01], [-7.95, 4.74, 47.02], [-7.95, 1.45, 47.01], [-1.16, 6.4, 45.52], [-6.56, 3.08, 45.52], [-2.46, 3.08, 44.1], [-5.25, 6.4, 44.1], [-7.95, 4.74, 42.61], [-3.85, 4.74, 42.6], [-3.86, 1.45, 42.61], [-2.45, 6.41, 41.12], [-5.26, 3.08, 41.12], [-1.16, 3.08, 39.7], [-6.55, 6.41, 39.7], [-3.86, 4.74, 38.21], [-7.95, 4.74, 38.21], [-7.95, 1.45, 38.21], [-1.15, 6.4, 36.72], [-6.56, 3.07, 36.74], [-2.37, 3.16, 35.34], [-5.42, 6.24, 35.32], [-8.03, 4.94, 32.86], [-3.9, 4.69, 33.83], [-3.8, 1.34, 34.19], [-2.49, 6.49, 32.51], [-5.39, 2.78, 32.71]], "relaxed_positions_A": [[-13.1, 2.05, 7.54], [-13.1, 0.08, 8.23], [-11.46, 3.17, 8.18], [-13.1, 4.59, 8.64], [-11.46, 2.88, 10.31], [-11.46, 0.89, 10.9], [-13.1, 4.2, 10.81], [-11.46, 5.47, 11.43], [-13.1, 3.68, 12.94], [-13.1, 1.69, 13.54], [-11.46, 4.98, 13.54], [-13.1, 6.29, 14.13], [-11.46, 4.49, 15.66], [-11.46, 2.51, 16.25], [-13.1, 5.8, 16.25], [-11.46, 0.52, 16.85], [-13.1, 5.31, 18.37], [-13.1, 3.32, 18.97], [-11.46, 0.03, 18.97], [-13.1, 1.33, 19.57], [-11.46, 6.12, 21.09], [-11.46, 4.14, 21.69], [-13.1, 0.85, 21.69], [-11.46, 2.15, 22.28], [-13.1, 0.36, 23.81], [-13.1, 4.95, 24.4], [-11.46, 1.66, 24.4], [-13.1, 2.96, 25.0], [-11.49, 1.17, 26.51], [-11.46, 5.75, 27.09], [-13.1, 2.51, 27.13], [-11.41, 3.77, 27.7], [-13.1, 2.06, 29.24], [-13.08, 0.03, 29.59], [-11.45, 3.37, 29.85], [-13.08, 4.66, 30.14], [-9.83, 2.05, 7.54], [-9.83, 0.08, 8.23], [-8.19, 3.17, 8.18], [-9.83, 4.59, 8.64], [-8.19, 2.88, 10.31], [-8.19, 0.89, 10.9], [-9.83, 4.2, 10.81], [-8.19, 5.47, 11.43], [-9.83, 3.68, 12.94], [-9.83, 1.69, 13.54], [-8.19, 4.98, 13.54], [-9.83, 6.29, 14.13], [-8.19, 4.49, 15.66], [-8.19, 2.51, 16.25], [-9.83, 5.8, 16.25], [-8.19, 0.52, 16.85], [-9.83, 5.31, 18.37], [-9.83, 3.32, 18.97], [-8.19, 0.03, 18.97], [-9.83, 1.33, 19.57], [-8.19, 6.12, 21.09], [-8.19, 4.14, 21.69], [-9.83, 0.85, 21.69], [-8.19, 2.15, 22.28], [-9.83, 0.36, 23.81], [-9.83, 4.95, 24.4], [-8.19, 1.66, 24.4], [-9.83, 2.96, 25.0], [-8.18, 1.15, 26.51], [-8.2, 5.74, 27.06], [-9.84, 2.43, 27.11], [-8.19, 3.75, 27.64], [-9.85, 1.92, 29.23], [-9.8, 6.34, 29.61], [-8.2, 3.25, 29.71], [-9.72, 4.33, 30.66], [-6.55, 2.05, 7.54], [-6.55, 0.08, 8.23], [-4.91, 3.17, 8.18], [-6.55, 4.59, 8.64], [-4.91, 2.88, 10.31], [-4.91, 0.89, 10.9], [-6.55, 4.2, 10.81], [-4.91, 5.47, 11.43], [-6.55, 3.68, 12.94], [-6.55, 1.69, 13.54], [-4.91, 4.98, 13.54], [-6.55, 6.29, 14.13], [-4.91, 4.49, 15.66], [-4.91, 2.51, 16.25], [-6.55, 5.8, 16.25], [-4.91, 0.52, 16.85], [-6.55, 5.31, 18.37], [-6.55, 3.32, 18.97], [-4.91, 0.03, 18.97], [-6.55, 1.33, 19.57], [-4.91, 6.12, 21.09], [-4.91, 4.14, 21.69], [-6.55, 0.85, 21.69], [-4.91, 2.15, 22.28], [-6.55, 0.36, 23.81], [-6.55, 4.95, 24.4], [-4.91, 1.66, 24.4], [-6.55, 2.96, 25.0], [-4.9, 1.16, 26.51], [-4.91, 5.74, 27.1], [-6.54, 2.44, 27.11], [-4.95, 3.75, 27.73], [-6.56, 1.95, 29.25], [-6.63, 6.48, 29.67], [-4.92, 3.33, 29.88], [-6.7, 4.56, 30.48], [-3.28, 2.05, 7.54], [-3.27, 0.08, 8.23], [-1.64, 3.17, 8.18], [-3.28, 4.59, 8.64], [-1.64, 2.88, 10.31], [-1.64, 0.89, 10.9], [-3.28, 4.2, 10.81], [-1.64, 5.47, 11.43], [-3.28, 3.68, 12.94], [-3.28, 1.69, 13.54], [-1.64, 4.98, 13.54], [-3.28, 6.29, 14.13], [-1.64, 4.49, 15.66], [-1.64, 2.51, 16.25], [-3.28, 5.8, 16.25], [-1.64, 0.52, 16.85], [-3.28, 5.31, 18.37], [-3.28, 3.32, 18.97], [-1.64, 0.03, 18.97], [-3.28, 1.33, 19.57], [-1.64, 6.12, 21.09], [-1.64, 4.14, 21.69], [-3.28, 0.85, 21.69], [-1.64, 2.15, 22.28], [-3.28, 0.36, 23.81], [-3.28, 4.95, 24.4], [-1.64, 1.66, 24.4], [-3.28, 2.96, 25.0], [-1.64, 1.17, 26.52], [-1.61, 5.75, 27.08], [-3.28, 2.48, 27.13], [-1.6, 3.77, 27.67], [-3.26, 1.98, 29.23], [-3.27, 6.49, 29.55], [-1.62, 3.36, 29.79], [-3.26, 4.52, 30.25], [-0.0, 2.05, 7.54], [-16.38, 0.08, 8.23], [-14.74, 3.17, 8.18], [0.0, 4.59, 8.64], [-14.74, 2.88, 10.31], [-14.74, 0.89, 10.9], [-16.38, 4.2, 10.81], [-14.74, 5.47, 11.43], [-16.38, 3.68, 12.94], [-16.38, 1.69, 13.54], [-14.74, 4.98, 13.54], [0.0, 6.29, 14.13], [-14.74, 4.49, 15.66], [-14.74, 2.51, 16.25], [-16.38, 5.8, 16.25], [-14.74, 0.52, 16.85], [-16.38, 5.31, 18.37], [0.0, 3.32, 18.97], [-14.74, 0.03, 18.97], [-16.38, 1.33, 19.57], [-14.74, 6.12, 21.09], [-14.74, 4.14, 21.69], [-16.38, 0.85, 21.69], [-14.74, 2.15, 22.28], [0.0, 0.36, 23.81], [0.0, 4.95, 24.4], [-14.74, 1.66, 24.4], [-16.38, 2.96, 25.0], [-14.73, 1.18, 26.52], [-14.76, 5.77, 27.1], [-16.37, 2.43, 27.13], [-14.79, 3.77, 27.68], [-16.37, 1.99, 29.32], [-0.02, 6.47, 29.83], [-14.73, 3.41, 29.82], [-0.0, 4.47, 30.71], [-10.59, 3.1, 52.94], [-13.49, 6.39, 52.95], [-16.14, 4.75, 51.26], [-12.04, 4.75, 51.52], [-12.05, 1.45, 51.51], [-10.67, 6.41, 49.98], [-13.42, 3.08, 49.98], [-9.36, 3.08, 48.5], [-14.72, 6.42, 48.5], [-12.04, 4.74, 47.02], [-16.14, 4.75, 47.03], [-16.14, 1.46, 47.02], [-9.34, 6.4, 45.54], [-14.74, 3.09, 45.53], [-10.65, 3.09, 44.11], [-13.44, 6.4, 44.11], [-16.14, 4.75, 42.62], [-12.04, 4.75, 42.61], [-12.04, 1.45, 42.62], [-10.64, 6.41, 41.13], [-13.44, 3.08, 41.13], [-9.35, 3.08, 39.71], [-14.74, 6.42, 39.71], [-12.04, 4.74, 38.22], [-16.14, 4.75, 38.22], [-16.14, 1.46, 38.22], [-9.33, 6.42, 36.72], [-14.76, 3.1, 36.71], [-10.44, 3.26, 35.22], [-13.52, 6.37, 35.41], [-16.16, 4.8, 33.58], [-12.05, 4.83, 33.87], [-12.02, 1.5, 34.18], [-10.9, 0.06, 32.37], [-13.47, 2.99, 32.62], [-2.4, 3.1, 52.94], [-5.3, 6.39, 52.95], [-7.95, 4.75, 51.26], [-3.85, 4.75, 51.52], [-3.86, 1.45, 51.51], [-2.48, 6.41, 49.98], [-5.23, 3.08, 49.98], [-1.17, 3.08, 48.5], [-6.53, 6.42, 48.5], [-3.86, 4.74, 47.02], [-7.95, 4.75, 47.03], [-7.95, 1.46, 47.02], [-1.15, 6.4, 45.54], [-6.56, 3.09, 45.53], [-2.46, 3.09, 44.11], [-5.25, 6.4, 44.11], [-7.95, 4.75, 42.62], [-3.85, 4.75, 42.61], [-3.86, 1.45, 42.62], [-2.45, 6.41, 41.13], [-5.25, 3.08, 41.13], [-1.16, 3.08, 39.71], [-6.55, 6.42, 39.71], [-3.86, 4.74, 38.22], [-7.95, 4.75, 38.22], [-7.95, 1.46, 38.22], [-1.15, 6.41, 36.71], [-6.56, 3.08, 36.73], [-2.37, 3.16, 35.33], [-5.43, 6.26, 35.31], [-8.03, 4.96, 32.88], [-3.91, 4.71, 33.85], [-3.8, 1.33, 34.18], [-2.49, 6.49, 32.5], [-5.39, 2.78, 32.69]], "largest_force_eV_per_A": 0.066}, "run_times": ["structure search with the learned potential PET-MAD and D3 (250 atoms): 409 s on 16 vCPUs (AMD EPYC).", "r²SCAN+rVV10 potentials and edges of a bulk crystal in our DFT code, 2 runs (4 to 14 atoms): 7 s each on 16 vCPUs (AMD EPYC, Intel Xeon).", "HSE06 band edges of a bulk crystal in our DFT code, 2 runs (4 to 14 atoms): 6 to 13 s each on 16 vCPUs (AMD EPYC, Intel Xeon).", "r²SCAN+rVV10 relaxation of a slab in our DFT code (250 atoms): 473 s on 60 vCPUs (AMD EPYC).", "r²SCAN+rVV10 single point of a slab in our DFT code (250 atoms): 413 s on 60 vCPUs (Intel Xeon).", "r²SCAN+rVV10 relaxation of a slab in our DFT code, 2 runs (70 to 180 atoms): 257 to 565 s each on 16 vCPUs (Intel Xeon).", "r²SCAN+rVV10 single point of a slab in our DFT code, 2 runs (70 to 180 atoms): 61 to 400 s each on 16 vCPUs (AMD EPYC, Intel Xeon)."]}